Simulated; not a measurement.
{"series": "Thermal ALD from MoO2Cl2 and (CH3)2NNH2", "what_changes": "the film or its face", "about": "These values are gathered from the members' own records, and the series may have further members that aren't given here. A pair of members is compared in the methods that have both. The methods disagree on it if two put it in opposite orders, each by more than any stated margin, and it's otherwise too close to tell if one is within that margin. Signs are counted likewise. A percentage is null where the mean size is within the margin. Agreement between methods doesn't show that they're right.", "quantities": [{"quantity": "the width of the film's window of self-limited growth up to 400 °C, in K (25 for each temperature in it)", "methods_and_checks": ["Our own mean-field simulations of thermal ALD on one face of the film, every 25 °C from 50 to 650 °C, with rate constants from plane-wave DFT: rev-vdW-DF2's structures and vibrations, and each functional's single points. Doses are 10 Pa of the precursor for 2 s and 100 Pa of each co-reactant for 10 s. optB88-vdW is close kin to rev-vdW-DF2, and RPBE has no dispersion, which can give a molecule a false barrier to landing. The model has only the film's own surface and buries free carbon only where a quantity says so, so it can miss the decomposition that ends a real window. It assumes that by-products never return, so that an uphill cycle can run, that a dose of Si or B limits itself, and that just one layer of a compound film can react in a cycle, and mixes freely. It also assumes that H and a co-reactant's own species don't crowd the precursor's, though in DFT's layers they do. Many windows rest on that, so a note gives rev-vdW-DF2's value with shared crowding where it differs. Each cycle has its own list of steps, whose choice can change a carbon-bearing precursor's growth hundreds of times, and decide whether there is any. A full layer can jam, since a step's products need their whole size in it, which can give a false lack of growth. Growth can be very sensitive to those sizes: making one residue 7% smaller cut one cycle's a hundredfold, and giving fragments that differ only in H their own sizes, in place of one, moved some onsets by over 200 K, in several functionals alike. Growth counts as the film's where it's near its composition, the precursor doesn't go on depositing with its residues, and no one foreign solid stays favoured, with over one atom a nm² of its foreign elements on the face, through all the doses (in unlimited growth, the precursor's) of the last cycle, or of most of the last ones where they swing. One usually is after some dose, so a real film may be impure. Growth doesn't count as self-limited where a longer dose of the precursor, or of a co-reactant with Al or Zn, was found to raise the deposit steeply, to several layers. All four functionals put every checked deposition from a halide, a carbonyl or RuO4 too far uphill, by about half of its enthalpy's mean size, so a lack of growth, or etching, may be false even where they agree. This model missed our pass mark against published processes (70% of each outcome right, and temperatures within 50 K, better than guessing their median and 75% in order). So did an earlier version, whose cases guided its changes. It ran at its own doses, on flat faces, and is fitted to no case, but wasn't built blind to any. Growth counted, self-limited or not, at any temperature that the paper tried, unless one foreign solid stayed favoured. The figures are rev-vdW-DF2's. Its new cases are too few for a pass. Of 6 processes that grew the metal, it grew it in 3, but all of those are just old cases with one more dose. In 6 that grew an oxide or a nitride, it grew no metal, but nothing else either. For 7 precursors, its temperatures of decomposition were a mean 219 K from the published ones (42% of the absolute temperature; +162 K with its sign), or 120 K (23%; +40 K) if their carbon can become graphite, against 85 K for guessing their median. Many of the published ones are only upper bounds, and one is disputed. On the old cases, which are no test of the changes, it grew the metal in 19 of the 24 that did (RPBE in 4, and rev-vdW-DF2 in 2 if every adsorbate crowds every other), and wrongly in 3 of the 11 that didn't. It was off by 78 K (16%; +58 K) in 18 lowest reported temperatures of growth, against 47 K for guessing, and by 267 K (50%; +255 K) in 8 of decomposition, or 126 K (24%; +37 K) with graphite, against 86 K. Temperatures outside 50 to 650 °C count as those ends, and without graphite 9 of the 15 precursors didn't decompose below 650 °C. Most of the processes that grew the metal burn the ligands of Ru, Rh or Ir, and none confirms the model's growth from a chloride, or of a silicide or an aluminide. The model also missed our pass mark on published processes for Co, Cu, Ni, Pt, W and four nitrides, with no silicide or aluminide among them. They were listed beforehand, but the model was then changed after runs on closely related cycles, and a few weren't calculated. In rev-vdW-DF2 it grew the metal in 13 of 15 that did (7 if every adsorbate crowds every other, and 4 in RPBE), though two of those were only a Cu precursor's own decomposition. The count stayed at 13 until more of nitrogen's steps were added, which made it 14, but that came after these results had been seen, so the gain is no test. It grew the metal in just 2 of 12 more that had been set aside as poorer tests. It grew a conducting nitride in 2 of 10 that did, and only from 450 °C. Of 28 that gave an oxide, another nitride or nothing, it wrongly grew the conductor in 11 (4 with that crowding), and nothing in 14. With O₂ or O₃ as the only co-reactant, all 12 processes of Co, Cu, Ni and W really gave oxides, but it gave the metal in 7. It was off by a mean 122 K (23% of the absolute temperature; +89 K with its sign) in 11 lowest reported temperatures of growth, most of all on the nitrides, against 79 K for guessing their median. In 11 temperatures of decomposition, many only bounds and none on Cu or Ni, it was off by 264 K (51%; +264 K), or 135 K (26%; +84 K) with graphite, against 66 K. Those figures count as 650 °C the 2 that didn't grow below that, and the 7 that didn't decompose (1 with graphite)."], "members": [{"member": "Mo(110)", "note": "Near or below the simulated amounts of O*, DFT's layers rebuild the face or react, so their saturation is unsure, and a real face may go on reacting.", "rev-vdW-DF2": 0.0, "r²SCAN+rVV10": 0.0, "optB88-vdW": 0.0, "RPBE": 0.0}, {"member": "β-Mo₂N(001)", "note": "On a nitride the model has only some of the states through which a real cycle may run, and the metal has to lose its halogens and organic ligands before it joins the film. That can decide the outcome, so a lack of growth may be false. In rev-vdW-DF2 a deposit of another composition grows at 425 to 650 °C, which doesn't count as the film. At 425 °C the solids gain 1.0 N for each Mo. MoO2Cl or MoOCl2 leaves as fast as its vapour pressure in the model allows at 450 °C in rev-vdW-DF2; 350 and 500 to 525 °C in r²SCAN+rVV10; 350 and 475 to 525 °C in optB88-vdW. That rate is an upper bound, and the pressure can be several powers of ten off, so any etching, onset or end of growth there is unsure. Near or below the simulated amounts of C* and N*, DFT's layers rebuild the face or react, so their saturation is unsure, and a real face may go on reacting.", "rev-vdW-DF2": 0.0, "r²SCAN+rVV10": 0.0, "optB88-vdW": 0.0, "RPBE": 0.0}], "agreement": {"margin": 25.0, "all methods but RPBE": {"on_each_member's_sign": {"agree": 0, "disagree": 0, "too_close_to_tell": 2}, "on_each_pair's_order": {"agree": 0, "disagree": 0, "too_close_to_tell": 1}}, "all methods": {"on_each_member's_sign": {"agree": 0, "disagree": 0, "too_close_to_tell": 2}, "on_each_pair's_order": {"agree": 0, "disagree": 0, "too_close_to_tell": 1}}, "r²SCAN+rVV10 against rev-vdW-DF2": {"on_each_member's_sign": {"agree": 0, "disagree": 0, "too_close_to_tell": 2}, "on_each_pair's_order": {"agree": 0, "disagree": 0, "too_close_to_tell": 1}, "mean_difference": 0.0, "mean_absolute_difference_as_percent_of_the_mean_size": null, "mean_absolute_difference_in_changes_between_members_as_percent_of_their_mean_size": null}, "optB88-vdW against rev-vdW-DF2": {"on_each_member's_sign": {"agree": 0, "disagree": 0, "too_close_to_tell": 2}, "on_each_pair's_order": {"agree": 0, "disagree": 0, "too_close_to_tell": 1}, "mean_difference": 0.0, "mean_absolute_difference_as_percent_of_the_mean_size": null, "mean_absolute_difference_in_changes_between_members_as_percent_of_their_mean_size": null}, "RPBE against rev-vdW-DF2": {"on_each_member's_sign": {"agree": 0, "disagree": 0, "too_close_to_tell": 2}, "on_each_pair's_order": {"agree": 0, "disagree": 0, "too_close_to_tell": 1}, "mean_difference": 0.0, "mean_absolute_difference_as_percent_of_the_mean_size": null, "mean_absolute_difference_in_changes_between_members_as_percent_of_their_mean_size": null}}}]}